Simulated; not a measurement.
{"series": "Adsorption of Ti(NMe2)4 on the hydroxylated (100) faces of Si and Ge", "what_changes": "the share of Ge", "about": "These values are gathered from the members' own records, and the series may have further members that aren't given here. A pair of members is compared in the methods that have both. The methods disagree on it if two put it in opposite orders, each by more than any stated margin, and it's otherwise too close to tell if one is within that margin. Signs are counted likewise. A percentage is null where the mean size is within the margin. Agreement between methods doesn't show that they're right.", "quantities": [{"quantity": "adsorption energy, in eV", "methods_and_checks": ["Plane-wave PAW DFT, with one adsorbate in a periodic slab's cell. A learned potential proposed the poses, r²SCAN+rVV10 relaxed the best, and the other functionals took its lowest structure, which they relaxed again on metals and left as it was elsewhere, so another form may be lower in them. Each value is for the lowest structure found in which the adsorbate stays whole, counted from the clean slab and the free adsorbate, and is negative for binding. A member that reacted in every start, or in effect in its lowest structure, is missing. Reactions weren't searched for and no barrier was calculated, so a member with no remark on a lower product may be only metastable too. Members can also differ in their cell, as each one's coverage shows, and unlike surfaces in their slab's thickness and in how fully they're ended."], "members": [{"member": "Si(100)-(2×1), with one OH and one H on each dimer, and every OH on the same side of the row", "note": "0.8 per nm²; hydrogen-bonded; counted from a metastable form of the clean slab; its class is unchecked against measurements", "r²SCAN+rVV10": -0.96, "rev-vdW-DF2": -0.85, "RPBE-D3": -0.85, "HSE06-D3": -0.97, "ωB97M-V": -0.94}, {"member": "Si₀.₅Ge₀.₅(100), with OH on each dimer's Si and H on its Ge, on alternate sides of the row", "note": "0.8 per nm²; hydrogen-bonded; its class is unchecked against measurements", "r²SCAN+rVV10": -1.05, "rev-vdW-DF2": -0.91, "RPBE-D3": -1.01, "HSE06-D3": -1.05, "ωB97M-V": -1.03}, {"member": "Ge(100)-(2×1), with one OH and one H on each dimer, and every OH on the same side of the row", "note": "0.8 per nm²; Ti bonded to the surface's O at 2.07 Å; the search also met a lower product of a reaction, at -1.49 eV in r²SCAN+rVV10; its class is unchecked against measurements", "r²SCAN+rVV10": -1.03, "rev-vdW-DF2": -0.86, "RPBE-D3": -0.65, "HSE06-D3": -0.94, "ωB97M-V": -0.98}], "agreement": {"margin": 0.05, "all methods": {"on_each_member's_sign": {"agree": 3, "disagree": 0}, "on_each_pair's_order": {"agree": 1, "disagree": 1, "too_close_to_tell": 1}}, "rev-vdW-DF2 against r²SCAN+rVV10": {"on_each_member's_sign": {"agree": 3, "disagree": 0}, "on_each_pair's_order": {"agree": 1, "disagree": 0, "too_close_to_tell": 2}, "mean_difference": 0.14, "mean_absolute_difference_as_percent_of_the_mean_size": 13.8, "mean_absolute_difference_in_changes_between_members_as_percent_of_their_mean_size": 66.7}, "RPBE-D3 against r²SCAN+rVV10": {"on_each_member's_sign": {"agree": 3, "disagree": 0}, "on_each_pair's_order": {"agree": 1, "disagree": 1, "too_close_to_tell": 1}, "mean_difference": 0.177, "mean_absolute_difference_as_percent_of_the_mean_size": 17.4, "mean_absolute_difference_in_changes_between_members_as_percent_of_their_mean_size": 377.8}, "HSE06-D3 against r²SCAN+rVV10": {"on_each_member's_sign": {"agree": 3, "disagree": 0}, "on_each_pair's_order": {"agree": 1, "disagree": 0, "too_close_to_tell": 2}, "mean_difference": 0.0267, "mean_absolute_difference_as_percent_of_the_mean_size": 3.3, "mean_absolute_difference_in_changes_between_members_as_percent_of_their_mean_size": 111.1}, "ωB97M-V against r²SCAN+rVV10": {"on_each_member's_sign": {"agree": 3, "disagree": 0}, "on_each_pair's_order": {"agree": 1, "disagree": 0, "too_close_to_tell": 2}, "mean_difference": 0.03, "mean_absolute_difference_as_percent_of_the_mean_size": 3.0, "mean_absolute_difference_in_changes_between_members_as_percent_of_their_mean_size": 33.3}}}]}